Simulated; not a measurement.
{"series": "Ordered monolayers: R = octadecyl; bare RuO₂(110); 2.55 molecules per nm²", "what_changes": "the head", "about": "These values are gathered from the members' own records, and the series may have further members that aren't given here. A pair of members is compared in the methods that have both. The methods disagree on it if two put it in opposite orders, each by more than any stated margin, and it's otherwise too close to tell if one is within that margin. Signs are counted likewise. A percentage is null where the mean size is within the margin. Agreement between methods doesn't show that they're right.", "quantities": [{"quantity": "the energy of the equation, per molecule, in eV", "methods_and_checks": ["Plane-wave PAW DFT in VASP 6.6.1, at 0 K with no vibrations. rev-vdW-DF2 relaxed the structures, and r²SCAN+rVV10, optB88-vdW and BEEF-vdW are single points on those. These calculations missed our marks against measured monolayers, as their changes of work function are off by 69 to 87%, mostly too negative, and their energies are unchecked. A second, harder search of 55 random layers found a packing over 0.1 eV lower for 3 of them, by up to 0.3 eV (16%). It moved their changes of work function, which depend strongly on the packing, by about 0.14 eV (12%) on average, and by up to 1.6 eV."], "members": [{"member": "R–COOH → RCOO* + H*", "note": "A run with spin in rev-vdW-DF2, on the relaxations' k-points, kept 1.2 μB a cell, which the values leave out.", "rev-vdW-DF2": -4.06, "r²SCAN+rVV10": -4.31, "optB88-vdW": -4.76, "BEEF-vdW": -3.39}, {"member": "R–NH₂ → RNH₂*", "note": "A run with spin in rev-vdW-DF2, on the relaxations' k-points, kept 1.3 μB a cell, which the values leave out.", "rev-vdW-DF2": -3.54, "r²SCAN+rVV10": -3.71, "optB88-vdW": -4.23, "BEEF-vdW": -2.74}, {"member": "R–OH → RO* + H*", "note": "A run with spin in rev-vdW-DF2, on the relaxations' k-points, kept 1.2 μB a cell, which the values leave out.", "rev-vdW-DF2": -3.33, "r²SCAN+rVV10": -3.55, "optB88-vdW": -4.01, "BEEF-vdW": -2.53}, {"member": "R–PO(OH)₂ → RPO₃H* + H*", "note": "A run with spin in rev-vdW-DF2, on the relaxations' k-points, kept 1.2 μB a cell, which the values leave out.", "rev-vdW-DF2": -4.95, "r²SCAN+rVV10": -5.24, "optB88-vdW": -5.69, "BEEF-vdW": -4.13}, {"member": "R–SH → RS* + H*", "note": "A run with spin in rev-vdW-DF2, on the relaxations' k-points, kept 1.2 μB a cell, which the values leave out.", "rev-vdW-DF2": -3.74, "r²SCAN+rVV10": -3.93, "optB88-vdW": -4.39, "BEEF-vdW": -2.9}, {"member": "R–SO₃H → RSO₃* + H*", "note": "A run with spin in rev-vdW-DF2, on the relaxations' k-points, kept 1.2 μB a cell, which the values leave out.", "rev-vdW-DF2": -4.46, "r²SCAN+rVV10": -4.79, "optB88-vdW": -5.2, "BEEF-vdW": -3.64}], "agreement": {"margin": 0.1, "all methods": {"on_each_member's_sign": {"agree": 6, "disagree": 0}, "on_each_pair's_order": {"agree": 15, "disagree": 0}}, "r²SCAN+rVV10 against rev-vdW-DF2": {"on_each_member's_sign": {"agree": 6, "disagree": 0}, "on_each_pair's_order": {"agree": 15, "disagree": 0}, "mean_difference": -0.242, "mean_absolute_difference_as_percent_of_the_mean_size": 6.0, "mean_absolute_difference_in_changes_between_members_as_percent_of_their_mean_size": 10.1}, "optB88-vdW against rev-vdW-DF2": {"on_each_member's_sign": {"agree": 6, "disagree": 0}, "on_each_pair's_order": {"agree": 15, "disagree": 0}, "mean_difference": -0.7, "mean_absolute_difference_as_percent_of_the_mean_size": 17.4, "mean_absolute_difference_in_changes_between_members_as_percent_of_their_mean_size": 5.7}, "BEEF-vdW against rev-vdW-DF2": {"on_each_member's_sign": {"agree": 6, "disagree": 0}, "on_each_pair's_order": {"agree": 15, "disagree": 0}, "mean_difference": 0.792, "mean_absolute_difference_as_percent_of_the_mean_size": 19.7, "mean_absolute_difference_in_changes_between_members_as_percent_of_their_mean_size": 8.3}}}, {"quantity": "the change of work function, in eV", "methods_and_checks": ["Plane-wave PAW DFT in VASP 6.6.1, at 0 K with no vibrations. rev-vdW-DF2 relaxed the structures, and r²SCAN+rVV10, optB88-vdW and BEEF-vdW are single points on those. These calculations missed our marks against measured monolayers, as their changes of work function are off by 69 to 87%, mostly too negative, and their energies are unchecked. A second, harder search of 55 random layers found a packing over 0.1 eV lower for 3 of them, by up to 0.3 eV (16%). It moved their changes of work function, which depend strongly on the packing, by about 0.14 eV (12%) on average, and by up to 1.6 eV."], "members": [{"member": "R–COOH → RCOO* + H*", "note": "A run with spin in rev-vdW-DF2, on the relaxations' k-points, kept 1.2 μB a cell, which the values leave out.", "rev-vdW-DF2": -0.99, "r²SCAN+rVV10": -0.92, "optB88-vdW": -0.98, "BEEF-vdW": -0.88}, {"member": "R–NH₂ → RNH₂*", "note": "A run with spin in rev-vdW-DF2, on the relaxations' k-points, kept 1.3 μB a cell, which the values leave out.", "rev-vdW-DF2": -1.78, "r²SCAN+rVV10": -1.76, "optB88-vdW": -1.79, "BEEF-vdW": -1.75}, {"member": "R–OH → RO* + H*", "note": "A run with spin in rev-vdW-DF2, on the relaxations' k-points, kept 1.2 μB a cell, which the values leave out.", "rev-vdW-DF2": -0.94, "r²SCAN+rVV10": -0.85, "optB88-vdW": -0.93, "BEEF-vdW": -0.84}, {"member": "R–PO(OH)₂ → RPO₃H* + H*", "note": "A run with spin in rev-vdW-DF2, on the relaxations' k-points, kept 1.2 μB a cell, which the values leave out.", "rev-vdW-DF2": -0.72, "r²SCAN+rVV10": -0.62, "optB88-vdW": -0.71, "BEEF-vdW": -0.62}, {"member": "R–SH → RS* + H*", "note": "A run with spin in rev-vdW-DF2, on the relaxations' k-points, kept 1.2 μB a cell, which the values leave out.", "rev-vdW-DF2": -0.74, "r²SCAN+rVV10": -0.67, "optB88-vdW": -0.74, "BEEF-vdW": -0.67}, {"member": "R–SO₃H → RSO₃* + H*", "note": "A run with spin in rev-vdW-DF2, on the relaxations' k-points, kept 1.2 μB a cell, which the values leave out.", "rev-vdW-DF2": -1.1, "r²SCAN+rVV10": -0.99, "optB88-vdW": -1.09, "BEEF-vdW": -0.98}], "agreement": {"margin": 0.3, "all methods": {"on_each_member's_sign": {"agree": 6, "disagree": 0}, "on_each_pair's_order": {"agree": 7, "disagree": 0, "too_close_to_tell": 8}}, "r²SCAN+rVV10 against rev-vdW-DF2": {"on_each_member's_sign": {"agree": 6, "disagree": 0}, "on_each_pair's_order": {"agree": 7, "disagree": 0, "too_close_to_tell": 8}, "mean_difference": 0.0767, "mean_absolute_difference_as_percent_of_the_mean_size": 7.3, "mean_absolute_difference_in_changes_between_members_as_percent_of_their_mean_size": 8.7}, "optB88-vdW against rev-vdW-DF2": {"on_each_member's_sign": {"agree": 6, "disagree": 0}, "on_each_pair's_order": {"agree": 7, "disagree": 0, "too_close_to_tell": 8}, "mean_difference": 0.005, "mean_absolute_difference_as_percent_of_the_mean_size": 0.8, "mean_absolute_difference_in_changes_between_members_as_percent_of_their_mean_size": 2.0}, "BEEF-vdW against rev-vdW-DF2": {"on_each_member's_sign": {"agree": 6, "disagree": 0}, "on_each_pair's_order": {"agree": 7, "disagree": 0, "too_close_to_tell": 8}, "mean_difference": 0.0883, "mean_absolute_difference_as_percent_of_the_mean_size": 8.5, "mean_absolute_difference_in_changes_between_members_as_percent_of_their_mean_size": 8.9}}}]}